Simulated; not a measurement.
{"formula": "Y6TcI10", "space_group": "P-1", "property": "magnetic ground state among collinear orders", "method": {"name": "r²SCAN+rVV10", "program": "dft", "known_error": "On insulators without a U in our tests, it told rightly whether a magnet has a net moment or is an antiferromagnet in 124 of 135, missed measured ordered moments by 0.4 μB on average, and gave an order to 9 of 22 that really have none. Its competing phases and elements may have used any of our builds. Put on one zero, their energies agreed within 0.13 meV per atom in nine of ten, but about one magnetic run in fifty ended in another state."}, "notes": ["The moments are spins alone, and a site's is that within a sphere whose radius is about 0.4 of its atom's shortest bond.", "A label such as Y1 counts that element's sites, in the structure's order.", "The values with spin–orbit coupling rest on a further run, with no atom moved and the spins started along c. All the others leave it out."], "caution": "Some of these results are doubtful; see the notes after them.", "values": {"magnetic_order": "antiferromagnetic", "kind_of_order_is_decided_in_this_method": true, "net_moment_μB_per_formula_unit": 0.0, "site_moments_μB": {"Y1": [0.14, -0.14], "Y2": [0.15, -0.15], "Y3": [0.15, -0.15], "Tc": [0.24, -0.24]}, "with_spin_orbit": {"sizes_of_spin_moments_μB": {"Y": 0.15, "Tc": 0.24}}, "without_it_on_the_same_k_points": {"sizes_of_spin_moments_μB": {"Y": 0.15, "Tc": 0.24}}, "list_of_orders": [{"order": "the ground state's order (spins opposed in all of the Tc–Y2 pairs at 2.68 Å, all of the Y3–Y3 pairs at 4.60 Å, all of the Y2–Y2 pairs at 4.76 Å, all of the Y2–Y3 pairs at 6.38 Å and all of the Y3–Y3 pairs at 7.54 Å)", "energy_meV_per_magnetic_atom": -3.1}, {"order": "spins opposed in all of the Tc–Y2 pairs at 2.68 Å, none of the Y3–Y3 pairs at 4.60 Å, all of the Y2–Y2 pairs at 4.76 Å, all of the Y2–Y3 pairs at 6.38 Å and none of the Y3–Y3 pairs at 7.54 Å", "energy_meV_per_magnetic_atom": -2.4}, {"order": "spins opposed in all of the Tc–Y2 pairs at 2.68 Å, all of the Y3–Y3 pairs at 4.60 Å, all of the Y2–Y2 pairs at 4.76 Å, all of the Y2–Y3 pairs at 6.38 Å and none of the Y3–Y3 pairs at 7.54 Å", "energy_meV_per_magnetic_atom": -2.3}, {"order": "spins opposed in all of the Tc–Y2 pairs at 2.68 Å, none of the Y3–Y3 pairs at 4.60 Å, none of the Y2–Y2 pairs at 4.76 Å, none of the Y2–Y3 pairs at 6.38 Å and none of the Y3–Y3 pairs at 7.54 Å", "energy_meV_per_magnetic_atom": 0}]}, "structure": {"cell": {"a": 7.601, "b": 9.576, "c": 9.59, "alpha": 107.65, "beta": 97.23, "gamma": 105.2}, "sites": [["Y", "2i", 0.0263, 0.7112, 0.9127], ["Y", "2i", 0.1125, 0.0381, 0.7559], ["Y", "2i", 0.355, 0.1286, 0.1681], ["Tc", "1a", 0, 0, 0], ["I", "2i", 0.0892, 0.3711, 0.8156], ["I", "2i", 0.2055, 0.7312, 0.6413], ["I", "2i", 0.2711, 0.0907, 0.4654], ["I", "2i", 0.3654, 0.4619, 0.2773], ["I", "2i", 0.4521, 0.8123, 0.0939]], "relaxed_in": "r²SCAN+rVV10", "starting_structure": "a guess, made by putting other elements into another crystal's structure, and relaxing or resizing it with learned potentials"}, "ground_state": {"method": "r²SCAN+rVV10", "program": "dft", "energy_above_hull_meV_per_atom": 0}, "notes_on_the_results": {"notes": ["By their coarse meshes of k-points, the list's energies can be several meV off.", "Spins are opposed in all of the Tc–Y2 pairs at 2.68 Å and in all of the Tc–Y1 pairs at 2.70 Å. The pairs that I bridges at over 140° are Y–I–Y at 6.38 Å (169 to 172°), all opposed.", "This is the lowest state found from 37 collinear starts. The list's distances and energies, per Y or Tc atom, are from rougher runs with fewer k-points, on the structure relaxed from parallel spins. With the two compared states relaxed and with the full k-points, this state lies 3.1 meV per Y or Tc atom below the state that parallel spins led to. Some spins of a parallel start turned over by themselves, so there is no relaxed parallel state to compare with. One of the rougher runs did end with its spins parallel (0.1 μB on Y and 0.1 μB on Tc), at +18.3 on the list's scale. The list leaves out further states, from −1.8 up.", "Where a spin is spread over several atoms, as here, the gap in r²SCAN+rVV10 was typically about half of HSE06's in our tests."]}}